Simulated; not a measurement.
{"title": "Ordered monolayers of R–SH (R = undec-10-enyl) on bare rutile SnO₂(110)", "method": "Plane-wave PAW DFT in VASP 6.6.1, at 0 K with no vibrations. rev-vdW-DF2 relaxed the structures, and r²SCAN+rVV10, optB88-vdW and BEEF-vdW are single points on those. The three vdW-DFs use VASP's recommended PAW datasets at 500 eV, and r²SCAN+rVV10 harder ones at 600 eV. The single points have real-space projectors, a dipole correction and on a metal a finer mesh of k-points than the relaxations. Smearing is Gaussian, of 0.15 eV on a metal and otherwise 0.03, and energies are extrapolated to none. At each density, rigid molecules with extended chains were packed from random starts, the learned potential PET-MAD-S with D3 relaxed and varied the best of those, and DFT relaxed the lowest few. The free molecule is the lowest of up to four conformers, with its chain extended. A second search on the potential began from the lowest arrangements of the heads and their protons that it had found with ethyl tails.", "known_errors": "This kind of calculation missed our marks against measured monolayers, each of which was compared at its measured density, or else at the one with the lowest energy per molecule. For 33 layers the change of work function was off by 0.5 to 0.6 eV (69 to 87%, by the functional), mostly too negative, which is about as poor as guessing one value. Only 8 of those were measured from a clean face, and there rev-vdW-DF2 was off by 0.4 eV (56%). The tilts of 22 were off by 23° (109%), mostly too large. The thicknesses of 13 were off by 18%, and the densities of 18 by 19%, both mostly too small. The energies are unchecked. A second, harder search of 55 random layers found a packing over 0.1 eV lower for 3 of them, by up to 0.3 eV (16%). It moved their changes of work function, which depend strongly on the packing, by about 0.14 eV (12%) on average, and by up to 1.6 eV. Finer k-points moved 16 layers' energies by at most 0.02 eV (0.3% on average). The layer is a perfect crystal with at most three molecules in its cell, on a flat face. So small a cell can space the heads unevenly, which overstates a layer's crowding. A real layer has disordered chains, domains and pinholes, and may rebuild the face, as thiolates do on Cu, Ag and Au by binding adatoms. The search started from the stated form of the head, with acidic protons free to move, so another form may be lower. No barrier to forming the layer, or to its falling apart, was calculated. The energies leave out the entropy that a gas loses on binding, and any solvent, so they don't by themselves say which density forms. ", "face": {"name": "bare rutile SnO₂(110)", "made": "The slab was cut from the bulk crystal, with 4 trilayers, of which the lowest 2 are held. Its back is bare and relaxed. It keeps the lattice constants of r²SCAN+rVV10, and was relaxed again in each layer's own cell.", "caveat": "Binding on this face changes with the number of layers. On the bare slab, split water is bound about 0.1 eV (6%) more weakly than with five or six."}, "molecule": {"formula": "C₁₁H₂₂S", "smiles": "SCCCCCCCCCC=C", "R": "undec-10-enyl"}, "equation": "R–SH → RS* + H*", "notation": "* marks what is on the face, and a negative energy is downhill from the clean face and the gas. The H* is on one of the face's anions. A tilt is from the face's normal, and the thickness runs from the clean face's highest atom to each molecule's highest, both other than H, and is averaged over the cell's molecules. The change of work function is that of the vacuum level over the face, against that under the slab. It leaves out band bending.", "layers": [{"molecules_per_nm²": 4.66, "area_per_molecule_Å²": 21.5, "molecules_in_the_cell": 2, "k_points": "3×3", "energy_of_the_equation_per_molecule_eV": {"rev-vdW-DF2": -2.04, "r²SCAN+rVV10": -2.2, "optB88-vdW": -2.42, "BEEF-vdW": -1.5}, "energy_per_area_in_rev-vdW-DF2_eV_per_nm²": -9.5, "change_of_work_function_eV": {"rev-vdW-DF2": -2.36, "r²SCAN+rVV10": -2.02, "optB88-vdW": -2.37, "BEEF-vdW": -2.2}, "tilt_of_each_tail_degrees": [28, 31], "thickness_Å": 13.1, "gauche_bonds_within_the_cell's_tails": 0, "each_molecule's_bonds_to_the_face_Å": ["S–Sn 2.55", "S–Sn 2.56"], "packings_relaxed_with_the_potential": 469, "DFT's_other_packings_above_it_eV_per_molecule": [0.08, 0.17], "doubts": ["Some of these results are doubtful; see the notes after them."], "notes_on_the_results": {"doubts": ["The layer closes the slab's gap, so electrons pass between the molecules and the slab. These functionals' gaps are too small, so the change of work function may be far off: for a thiol on SnO₂ that transfer made about 1 eV (40%) of it."]}}, {"molecules_per_nm²": 3.11, "area_per_molecule_Å²": 32.2, "molecules_in_the_cell": 2, "k_points": "2×3", "energy_of_the_equation_per_molecule_eV": {"rev-vdW-DF2": -2.61, "r²SCAN+rVV10": -2.85, "optB88-vdW": -3.01, "BEEF-vdW": -2.11}, "energy_per_area_in_rev-vdW-DF2_eV_per_nm²": -8.1, "change_of_work_function_eV": {"rev-vdW-DF2": -1.21, "r²SCAN+rVV10": -1.2, "optB88-vdW": -1.21, "BEEF-vdW": -1.14}, "tilt_of_each_tail_degrees": [58, 54], "thickness_Å": 8.9, "gauche_bonds_within_the_cell's_tails": 0, "each_molecule's_bonds_to_the_face_Å": ["S–Sn 2.52", "S–Sn 2.50"], "packings_relaxed_with_the_potential": 470, "DFT's_other_packings_above_it_eV_per_molecule": [0.07, 0.11]}, {"molecules_per_nm²": 2.33, "area_per_molecule_Å²": 42.9, "molecules_in_the_cell": 1, "k_points": "3×3", "energy_of_the_equation_per_molecule_eV": {"rev-vdW-DF2": -2.73, "r²SCAN+rVV10": -3.0, "optB88-vdW": -3.13, "BEEF-vdW": -2.18}, "energy_per_area_in_rev-vdW-DF2_eV_per_nm²": -6.4, "change_of_work_function_eV": {"rev-vdW-DF2": -0.91, "r²SCAN+rVV10": -0.89, "optB88-vdW": -0.91, "BEEF-vdW": -0.85}, "tilt_of_each_tail_degrees": [67], "thickness_Å": 7.0, "gauche_bonds_within_the_cell's_tails": 0, "each_molecule's_bonds_to_the_face_Å": ["S–Sn 2.51"], "packings_relaxed_with_the_potential": 230, "DFT's_other_packings_above_it_eV_per_molecule": [0.02, 0.03]}], "between_the_densities": {"molecules_per_nm²_with_the_lowest_energy_per_molecule": {"rev-vdW-DF2": 2.33, "r²SCAN+rVV10": 2.33, "optB88-vdW": 2.33, "BEEF-vdW": 2.33}, "one_density_is_within_0.05_eV_of_the_lowest_in_every_method": true, "energy_of_each_added_molecule_eV": {"from 2.33 to 3.11 per nm²": {"rev-vdW-DF2": -2.2, "r²SCAN+rVV10": -2.4, "optB88-vdW": -2.6, "BEEF-vdW": -1.9}, "from 3.11 to 4.66 per nm²": {"rev-vdW-DF2": -0.9, "r²SCAN+rVV10": -0.9, "optB88-vdW": -1.3, "BEEF-vdW": -0.3}}, "note": "An added molecule's energy is a small difference between two layers, which magnifies their errors several times."}, "structure_of_one_layer": {"molecules_per_nm²": 4.66, "cell_Å": [[5.242, 3.666, 0.0], [-3.845, 5.499, 0.0], [0.0, 0.0, 48.0]], "atoms_Å": ["O 0.70 4.58 1.00 held", "Sn 2.62 1.83 2.57 held", "Sn 2.01 5.50 2.16 held", "O 3.22 3.77 2.29 held", "O 0.80 7.23 2.29 held", "O 0.70 4.58 3.62 held", "O 2.62 1.83 4.56 held", "Sn 0.70 4.58 5.63 held", "Sn 1.31 0.92 5.90 held", "O 1.25 6.58 5.74 held", "O 2.76 4.42 5.75 held", "O 2.62 1.83 7.17 held", "O 0.70 4.59 7.83", "Sn 2.62 1.83 9.21", "Sn 2.01 5.50 9.16", "O 3.18 3.81 9.23", "O 0.83 7.19 9.24", "O 0.70 4.58 10.54", "O -1.22 7.33 11.28", "Sn 0.69 4.59 12.64", "Sn 1.30 0.92 12.54", "O 1.23 6.59 12.62", "O 2.78 4.42 12.63", "O 2.58 1.89 13.95", "O 3.32 6.41 1.00 held", "Sn 5.24 3.67 2.57 held", "Sn -0.61 3.67 2.16 held", "O 0.59 1.94 2.29 held", "O -1.82 5.39 2.29 held", "O 3.32 6.41 3.62 held", "O 5.24 3.67 4.56 held", "Sn 3.32 6.42 5.63 held", "Sn 3.93 2.75 5.90 held", "O -1.37 4.74 5.74 held", "O 0.14 2.59 5.75 held", "O 5.24 3.67 7.17 held", "O 3.32 6.41 7.82", "Sn 5.24 3.67 9.21", "Sn -0.62 3.67 9.16", "O 0.56 1.98 9.23", "O -1.79 5.35 9.24", "O 3.31 6.42 10.54", "O 1.38 9.18 11.28", "Sn 3.32 6.42 12.65", "Sn 3.92 2.75 12.54", "O -1.37 4.77 12.62", "O 0.14 2.57 12.63", "O 5.27 3.61 13.95", "S 0.87 4.39 15.18", "C -0.11 5.70 16.02", "C -0.37 5.41 17.50", "C 0.88 5.18 18.35", "C 0.54 4.77 19.78", "C 1.76 4.32 20.59", "C 1.41 3.81 21.99", "C 2.63 3.32 22.76", "C 2.30 2.77 24.15", "C 3.56 2.38 24.93", "C 3.28 1.72 26.25", "C 3.56 2.26 27.44", "H 0.45 6.64 15.90", "H -1.06 5.77 15.50", "H -0.92 6.29 17.89", "H -1.05 4.56 17.59", "H 1.49 4.38 17.88", "H 1.50 6.09 18.35", "H 0.04 5.61 20.31", "H -0.20 3.94 19.76", "H 2.48 5.15 20.66", "H 2.28 3.51 20.03", "H 0.92 4.62 22.56", "H 0.67 2.99 21.90", "H 3.14 2.53 22.17", "H 3.36 4.14 22.86", "H 1.63 1.90 24.05", "H 1.74 3.53 24.73", "H 4.16 1.69 24.30", "H 4.18 3.28 25.09", "H 2.81 0.73 26.20", "H 4.03 3.25 27.51", "H 3.33 1.75 28.37", "S -2.05 3.01 15.19", "C -1.11 1.66 16.00", "C -0.78 1.90 17.47", "C -0.33 0.59 18.13", "C 0.23 0.80 19.54", "C 0.55 -0.50 20.28", "C 1.10 -0.27 21.68", "C 1.38 -1.56 22.45", "C 1.85 -1.32 23.89", "C 2.00 -2.63 24.69", "C 2.25 -2.39 26.15", "C 3.33 -2.80 26.83", "H -1.70 0.74 15.88", "H -0.17 1.56 15.45", "H 0.02 2.65 17.55", "H -1.65 2.30 18.02", "H -1.18 -0.12 18.17", "H 0.44 0.10 17.50", "H 1.14 1.43 19.48", "H -0.50 1.38 20.14", "H 1.28 -1.09 19.69", "H -0.36 -1.12 20.34", "H 2.03 0.34 21.63", "H 0.38 0.34 22.26", "H 0.45 -2.17 22.47", "H 2.13 -2.16 21.91", "H 1.12 -0.67 24.41", "H 2.81 -0.78 23.89", "H 1.07 -3.22 24.57", "H 2.82 -3.24 24.26", "H 1.45 -1.85 26.68", "H 4.14 -3.34 26.34", "H 3.45 -2.59 27.89", "H 2.14 2.52 14.57", "H 5.70 2.98 14.57"]}, "run_times": ["rev-vdW-DF2 relaxation of a molecule in VASP, with the learned potential PET-MAD-S choosing the steps, 4 runs (34 atoms): 273 to 756 s each on 32 vCPUs (AMD EPYC).", "single points of a molecule in VASP, in rev-vdW-DF2, optB88-vdW, BEEF-vdW (34 atoms): 406 s on 32 vCPUs (AMD EPYC).", "single points of a molecule in VASP, in r²SCAN+rVV10 (34 atoms): 473 s on 32 vCPUs (Intel Xeon).", "search over packings with the learned potential PET-MAD-S and D3, 12 runs (66 to 140 atoms): 414 to 1,264 s each on 32 vCPUs (AMD EPYC, Intel Xeon).", "rev-vdW-DF2 relaxation in VASP, with the learned potential PET-MAD-S choosing the steps, 12 runs (72 to 140 atoms): 735 to 4,008 s each on 32 vCPUs (AMD EPYC, Intel Xeon).", "rev-vdW-DF2 relaxation in VASP, with the learned potential PET-MAD-S choosing the steps, 4 runs (48 atoms): 742 to 2,351 s each on 16 vCPUs (AMD EPYC).", "single points in VASP, in rev-vdW-DF2, optB88-vdW, BEEF-vdW, 4 runs (72 to 140 atoms): 910 to 2,598 s each on 32 vCPUs (AMD EPYC, Intel Xeon).", "single points in VASP, in r²SCAN+rVV10, 6 runs (48 to 140 atoms): 900 to 3,823 s each on 32 vCPUs (AMD EPYC, Intel Xeon).", "single points in VASP, in rev-vdW-DF2, with spin, 3 runs (82 to 140 atoms): 710 to 1,301 s each on 32 vCPUs (AMD EPYC, Intel Xeon).", "single points in VASP, in rev-vdW-DF2, optB88-vdW, BEEF-vdW, 2 runs (48 atoms): 1,268 to 2,372 s each on 16 vCPUs (AMD EPYC, Intel Xeon).", "search over packings with the learned potential PET-MAD-S and D3, 6 runs (57 to 82 atoms): 161 to 458 s each on 16 vCPUs (AMD EPYC, Intel Xeon)."]}